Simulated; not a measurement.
{"series": "Clusters of 6 Ag atoms", "what_changes": "the substrate", "about": "These values are gathered from the members' own records, and the series may have further members that aren't given here. A pair of members is compared in the methods that have both. The methods disagree on it if two put it in opposite orders, each by more than any stated margin, and it's otherwise too close to tell if one is within that margin. Signs are counted likewise. A percentage is null where the mean size is within the margin. Agreement between methods doesn't show that they're right.", "quantities": [{"quantity": "heaped less flat, for the whole cluster (positive if flat is lower), in eV", "methods_and_checks": ["Slab DFT in our DFT code, on the lowest flat and heaped clusters that a search with learned potentials and DFT found. Each semilocal method relaxed those, and any hybrid's or VASP's values are single points. A positive binding is a gain. One that breaks or much stretches a bond of the slab counts as reacted, and is used only where no other was found, or where most clusters react. A cluster is heaped if an atom sits on top of others, or stands over 1.2 Å above one and clearly further from the slab, so an upright one counts. Any other is called flat, and can be tilted, puckered or even three-dimensional. Either may be a saddle. This method missed our own marks against measurements. In r²SCAN+rVV10, dimers' binding on metals had a median error of 47% (0.09 eV; always guessing the measured median gives 34%), too strong in 6 of 14, with the right sign in 10 of 11 changes over 0.1 eV. Lone atoms' binding, nearly all on metals, had a median error of 26% (0.53 eV; always guessing the measured median gives 15%), too strong in 21 of 26, with the right sign in 48 of 62 changes over 0.1 eV. Whether the flat cluster of six is the lower gave the observed wetting in 50 of 59 pairs, and wrongly said 'wets' in 9 and 'does not wet' in 0, while guessing that metals alone are wetted gets 50. No nitride, silica or passivated face was among these. The search can miss a form's lowest cluster, and the slab, its mesh or a sheet's cell can be too small. A search of twice the effort from another seed, on 25 random pairs whose surface mostly stays intact, ended over 0.1 eV lower for 8 of 129 structures and as much higher for 1 (by at most 1.2 eV, or 11% of that one's binding against free atoms). It found 6 forms that the first hadn't, and missed 3. With a denser mesh (and a metal one layer thicker) or a wider sheet, the binding per atom of 12 clusters of four against free atoms moved by at most 0.09 eV (2%). Heaped less flat moved by at most 0.11 eV (10% of its mean size), but for one case whose new search missed the lowest heap, by 2.0 eV."], "members": [{"member": "4H-SiC(0001), with one H on each top Si atom", "note": "Its own record lists doubts.", "r²SCAN+rVV10": -0.03, "PBEsol": -0.08, "rev-vdW-DF2": 0.07, "HSE06+D3(BJ)": 0.03}, {"member": "Ag(111)", "r²SCAN+rVV10": 0.31, "RPBE": 0.14, "PBEsol": 0.3}, {"member": "Al(111)", "note": "Its own record lists doubts.", "RPBE": 0.31, "PBEsol": 0.42}, {"member": "Cu(100)", "note": "Its own record lists doubts.", "r²SCAN+rVV10": 0.74, "RPBE": 0.47, "PBEsol": 0.69}, {"member": "Cu(111)", "note": "Its own record lists doubts.", "r²SCAN+rVV10": 0.39, "RPBE": 0.22, "PBEsol": 0.37}, {"member": "Ir(111)", "r²SCAN+rVV10": 0.57, "RPBE": 0.35, "PBEsol": 0.56}, {"member": "Mo(110)", "r²SCAN+rVV10": 0.97, "RPBE": 0.75, "PBEsol": 0.98}, {"member": "Mo(110), with half a layer of O in threefold hollows (2×1)", "note": "Its flat form's atoms differ in height by 1.1 Å, so that form isn't a level layer. Its own record lists doubts.", "r²SCAN+rVV10": 0.01, "RPBE": -0.25, "PBEsol": -0.04}, {"member": "Pt(111)", "note": "Its own record lists doubts.", "r²SCAN+rVV10": 0.67, "RPBE": 0.48, "PBEsol": 0.66}, {"member": "Rh(111)", "note": "Its own record lists doubts.", "PBEsol": 0.7, "RPBE": 0.53}, {"member": "Ru(0001)", "note": "Its own record lists doubts.", "r²SCAN+rVV10": 0.69, "RPBE": 0.53, "PBEsol": 0.7}, {"member": "Ru(0001), with a full layer of H in fcc hollows", "r²SCAN+rVV10": -0.1, "RPBE": -0.37, "PBEsol": -0.15}, {"member": "Ru(0001), with a quarter layer of O in hcp hollows (2×2)", "note": "Its own record lists doubts.", "r²SCAN+rVV10": 0.29, "RPBE": -0.15, "PBEsol": 0.2}, {"member": "Si(100)-(2×1), with one H on each dimer atom", "note": "Its flat form's atoms differ in height by 1.3 Å, so that form isn't a level layer. A reacted structure lies 0.6 eV lower in r²SCAN+rVV10. Its own record lists doubts.", "r²SCAN+rVV10": -0.18, "PBEsol": 0.11, "rev-vdW-DF2": -0.33, "HSE06+D3(BJ)": -0.16}, {"member": "Si(111), with one CH₃ on each top Si atom", "note": "A cluster on top may be only metastable, and bindings can't be compared between metals here. Its own record lists doubts.", "r²SCAN+rVV10": 0.06, "PBEsol": 0.07, "rev-vdW-DF2": 0.16, "HSE06+D3(BJ)": 0.14}, {"member": "Si(111), with one H on each top Si atom", "note": "A reacted structure lies 0.6 eV lower in r²SCAN+rVV10. Its own record lists doubts.", "r²SCAN+rVV10": -0.09, "PBEsol": 0.01, "rev-vdW-DF2": 0.0, "HSE06+D3(BJ)": -0.09}, {"member": "Ta(110)", "r²SCAN+rVV10": 1.06, "RPBE": 0.91, "PBEsol": 1.0}, {"member": "Ti(0001)", "note": "Its own record lists doubts.", "PBEsol": 1.22, "r²SCAN+rVV10": 1.0, "RPBE": 0.98}, {"member": "TiN(111), with a full layer of F in the places of the next N", "note": "Its own record lists doubts.", "r²SCAN+rVV10": 0.13, "RPBE": 0.28, "PBEsol": 0.15}, {"member": "TiN(111), with a full layer of NH in the places of the next N", "note": "Its own record lists doubts.", "r²SCAN+rVV10": -0.04, "PBEsol": -0.11}, {"member": "W(110)", "r²SCAN+rVV10": 0.86, "RPBE": 0.65, "PBEsol": 0.87}, {"member": "W(110), with half a layer of O in threefold hollows (2×1)", "note": "Its flat form's atoms differ in height by 1.2 Å, so that form isn't a level layer. Its own record lists doubts.", "r²SCAN+rVV10": 0.0, "PBEsol": -0.05}, {"member": "bare CoSi₂(111), ending in a Si–Co–Si trilayer", "r²SCAN+rVV10": 0.48, "RPBE": 0.25}, {"member": "bare GaAs(110)", "note": "Its flat form's atoms differ in height by 1.0 Å, so that form isn't a level layer. Its own record lists doubts.", "r²SCAN+rVV10": 0.4, "rev-vdW-DF2": 0.31, "HSE06+D3(BJ)": 0.66}, {"member": "bare GaN(10-10)", "note": "Its own record lists doubts.", "r²SCAN+rVV10": 0.04, "PBEsol": -0.16, "rev-vdW-DF2": -0.1, "HSE06+D3(BJ)": -0.11}, {"member": "bare Ge(100), with buckled dimers (p(2×2))", "note": "Its heaped form reaches 1.8 Å deeper than the flat one, into the surface or a hollow of it, and so isn't a mound on top. In PBEsol and rev-vdW-DF2 its lone adatom is another, from a wider search. Its own record lists doubts.", "r²SCAN+rVV10": 0.49, "PBEsol": 0.57, "rev-vdW-DF2": 0.36, "HSE06+D3(BJ)": 0.3}, {"member": "bare InP(110)", "note": "Its own record lists doubts.", "r²SCAN+rVV10": 0.02, "PBEsol": 0.09, "rev-vdW-DF2": -0.13, "HSE06+D3(BJ)": 0.01}, {"member": "bare MgO(100)", "r²SCAN+rVV10": 0.04, "PBEsol": 0.01, "rev-vdW-DF2": 0.07, "HSE06+D3(BJ)": 0.13}, {"member": "bare RuAl(110)", "note": "Its own record lists doubts.", "PBEsol": 0.49, "r²SCAN+rVV10": 0.55, "RPBE": 0.45}, {"member": "bare RuO₂(110)", "note": "Its own record lists doubts.", "PBEsol": 0.07, "r²SCAN+rVV10": 0.38, "RPBE": -0.4}, {"member": "bare Si(100), with buckled dimers (p(2×2))", "note": "In PBEsol its lone adatom is another, from a wider search. Its own record lists doubts.", "r²SCAN+rVV10": 0.88, "PBEsol": 0.56, "rev-vdW-DF2": 0.7, "HSE06+D3(BJ)": 0.99}, {"member": "bare TaC(100)", "r²SCAN+rVV10": 0.01, "RPBE": 0.09, "PBEsol": -0.1}, {"member": "bare TiC(100)", "r²SCAN+rVV10": -0.23, "RPBE": -0.47, "PBEsol": -0.19}, {"member": "bare TiN(100)", "note": "Its own record lists doubts.", "r²SCAN+rVV10": 0.24, "PBEsol": 0.11}, {"member": "bare TiN(111), ending in Ti", "note": "Its own record lists doubts.", "PBEsol": 1.19, "r²SCAN+rVV10": 1.11, "RPBE": 0.89}, {"member": "bare WC(0001), ending in W", "note": "Its own record lists doubts.", "r²SCAN+rVV10": 0.54, "RPBE": 0.27, "PBEsol": 0.61}, {"member": "bare ZrN(100)", "note": "Its own record lists doubts.", "r²SCAN+rVV10": 0.44, "PBEsol": 0.29}, {"member": "bare cubic TaN(100), distorted", "note": "Its own record lists doubts.", "PBEsol": 0.43, "r²SCAN+rVV10": 0.53, "RPBE": 0.27}, {"member": "bare monoclinic HfO₂(-111)", "note": "Its flat form's atoms differ in height by 0.9 Å, so that form isn't a level layer.", "r²SCAN+rVV10": -0.05, "PBEsol": -0.04, "rev-vdW-DF2": -0.08, "HSE06+D3(BJ)": 0.0}, {"member": "bare rutile TiO₂(110)", "note": "Its own record lists doubts.", "r²SCAN+rVV10": -0.16, "PBEsol": -0.42, "rev-vdW-DF2": -0.27, "HSE06+D3(BJ)": -0.32}, {"member": "bare wurtzite ZnO(10-10)", "r²SCAN+rVV10": 0.11, "PBEsol": -0.06, "rev-vdW-DF2": 0.06, "HSE06+D3(BJ)": -0.04}, {"member": "bare α-Al₂O₃(0001)", "note": "Its flat form's atoms differ in height by 1.2 Å, so that form isn't a level layer.", "r²SCAN+rVV10": 0.37, "PBEsol": 0.45, "rev-vdW-DF2": 0.45, "HSE06+D3(BJ)": 0.55}, {"member": "bare β-Mo₂N(001)", "note": "Its own record lists doubts.", "PBEsol": 0.89, "r²SCAN+rVV10": 0.84}, {"member": "bare β-Si₃N₄(0001)", "note": "Its flat form's atoms differ in height by 0.8 Å, so that form isn't a level layer.", "r²SCAN+rVV10": 0.14, "PBEsol": -0.2, "rev-vdW-DF2": -0.07, "HSE06+D3(BJ)": 0.24}, {"member": "bare θ-TaN(0001), ending in Ta", "note": "Its own record lists doubts.", "PBEsol": 1.02, "r²SCAN+rVV10": 1.09, "RPBE": 0.69}, {"member": "graphene", "note": "Its own record lists doubts.", "r²SCAN+rVV10": 0.12, "PBEsol": 0.14, "rev-vdW-DF2": 0.2}, {"member": "hydroxylated monoclinic HfO₂(-111), with 2.3 terminal OH and 2.3 bridging OH per nm²", "r²SCAN+rVV10": -0.3, "PBEsol": -0.39, "rev-vdW-DF2": -0.35, "HSE06+D3(BJ)": -0.24}, {"member": "hydroxylated α-Al₂O₃(0001), with 15.3 bridging OH per nm²", "note": "Its flat form's atoms differ in height by 1.2 Å, so that form isn't a level layer.", "r²SCAN+rVV10": -0.03, "PBEsol": 0.04, "rev-vdW-DF2": 0.1, "HSE06+D3(BJ)": 0.1}, {"member": "monolayer 1T-HfS₂", "note": "Its own record lists doubts.", "r²SCAN+rVV10": -0.46, "PBEsol": -0.6, "rev-vdW-DF2": -0.31, "HSE06+D3(BJ)": -0.4}, {"member": "monolayer MoSe₂", "note": "Its flat form's atoms differ in height by 1.1 Å, so that form isn't a level layer. Its own record lists doubts.", "r²SCAN+rVV10": -0.28, "PBEsol": -0.29, "rev-vdW-DF2": -0.17, "HSE06+D3(BJ)": -0.23}, {"member": "monolayer MoS₂", "note": "Its flat form's atoms differ in height by 1.1 Å, so that form isn't a level layer. Its own record lists doubts.", "r²SCAN+rVV10": -0.32, "PBEsol": -0.33, "rev-vdW-DF2": -0.21, "HSE06+D3(BJ)": -0.29}, {"member": "monolayer WSe₂", "note": "Its flat form's atoms differ in height by 0.9 Å, so that form isn't a level layer. Its own record lists doubts.", "r²SCAN+rVV10": -0.23, "PBEsol": -0.25, "rev-vdW-DF2": -0.12, "HSE06+D3(BJ)": -0.17}, {"member": "monolayer WS₂", "note": "Its flat form's atoms differ in height by 0.9 Å, so that form isn't a level layer. Its own record lists doubts.", "r²SCAN+rVV10": -0.24, "PBEsol": -0.25, "rev-vdW-DF2": -0.13, "HSE06+D3(BJ)": -0.19}, {"member": "monolayer h-BN", "note": "Its own record lists doubts.", "r²SCAN+rVV10": 0.11, "PBEsol": 0.11, "rev-vdW-DF2": 0.19, "HSE06+D3(BJ)": 0.18}, {"member": "α-cristobalite SiO₂(101) with 4.9 F per nm²", "note": "Its own record lists doubts.", "r²SCAN+rVV10": 0.16, "rev-vdW-DF2": 0.2, "HSE06+D3(BJ)": 0.21}, {"member": "α-cristobalite SiO₂(101) with 4.9 single silanols per nm²", "note": "Its flat form's atoms differ in height by 0.8 Å, so that form isn't a level layer.", "r²SCAN+rVV10": -0.02, "rev-vdW-DF2": -0.05, "HSE06+D3(BJ)": -0.05}, {"member": "β-Si₃N₄(10-10) with 4.5 NH₂ and 4.5 NH per nm²", "note": "Its own record lists doubts.", "r²SCAN+rVV10": -0.05, "PBEsol": -0.16, "rev-vdW-DF2": -0.1, "HSE06+D3(BJ)": -0.07}, {"member": "θ-TaN(0001), with a full layer of NH in the places of the next N", "note": "In r²SCAN+rVV10 its lone adatom is another, from a wider search. Its own record lists doubts.", "PBEsol": -0.06, "r²SCAN+rVV10": -0.05}]}, {"quantity": "binding per atom, against lone adatoms, in eV", "methods_and_checks": ["Slab DFT in our DFT code, on the lowest flat and heaped clusters that a search with learned potentials and DFT found. Each semilocal method relaxed those, and any hybrid's or VASP's values are single points. A positive binding is a gain. One that breaks or much stretches a bond of the slab counts as reacted, and is used only where no other was found, or where most clusters react. A cluster is heaped if an atom sits on top of others, or stands over 1.2 Å above one and clearly further from the slab, so an upright one counts. Any other is called flat, and can be tilted, puckered or even three-dimensional. Either may be a saddle. This method missed our own marks against measurements. In r²SCAN+rVV10, dimers' binding on metals had a median error of 47% (0.09 eV; always guessing the measured median gives 34%), too strong in 6 of 14, with the right sign in 10 of 11 changes over 0.1 eV. Lone atoms' binding, nearly all on metals, had a median error of 26% (0.53 eV; always guessing the measured median gives 15%), too strong in 21 of 26, with the right sign in 48 of 62 changes over 0.1 eV. Whether the flat cluster of six is the lower gave the observed wetting in 50 of 59 pairs, and wrongly said 'wets' in 9 and 'does not wet' in 0, while guessing that metals alone are wetted gets 50. No nitride, silica or passivated face was among these. The search can miss a form's lowest cluster, and the slab, its mesh or a sheet's cell can be too small. A search of twice the effort from another seed, on 25 random pairs whose surface mostly stays intact, ended over 0.1 eV lower for 8 of 129 structures and as much higher for 1 (by at most 1.2 eV, or 11% of that one's binding against free atoms). It found 6 forms that the first hadn't, and missed 3. With a denser mesh (and a metal one layer thicker) or a wider sheet, the binding per atom of 12 clusters of four against free atoms moved by at most 0.09 eV (2%). Heaped less flat moved by at most 0.11 eV (10% of its mean size), but for one case whose new search missed the lowest heap, by 2.0 eV."], "members": [{"member": "4H-SiC(0001), with one H on each top Si atom", "note": "Its own record lists doubts.", "r²SCAN+rVV10": 1.38, "PBEsol": 1.35, "rev-vdW-DF2": 1.33, "HSE06+D3(BJ)": 1.23}, {"member": "Ag(111)", "r²SCAN+rVV10": 0.32, "RPBE": 0.18, "PBEsol": 0.31}, {"member": "Al(111)", "note": "Its own record lists doubts.", "r²SCAN+rVV10": 0.4, "RPBE": 0.22, "PBEsol": 0.37}, {"member": "Cu(100)", "note": "Its own record lists doubts.", "r²SCAN+rVV10": 0.23, "RPBE": 0.13, "PBEsol": 0.23}, {"member": "Cu(111)", "note": "Its own record lists doubts.", "r²SCAN+rVV10": 0.22, "RPBE": 0.07, "PBEsol": 0.24}, {"member": "Ir(111)", "r²SCAN+rVV10": 0.18, "RPBE": 0.04, "PBEsol": 0.18}, {"member": "Mo(110)", "r²SCAN+rVV10": 0.19, "RPBE": 0.06, "PBEsol": 0.2}, {"member": "Mo(110), with half a layer of O in threefold hollows (2×1)", "note": "Its flat form's atoms differ in height by 1.1 Å, so that form isn't a level layer. Its own record lists doubts.", "r²SCAN+rVV10": 0.09, "RPBE": 0.06, "PBEsol": 0.08}, {"member": "Pt(111)", "note": "Its own record lists doubts.", "r²SCAN+rVV10": 0.16, "RPBE": 0.04, "PBEsol": 0.2}, {"member": "Rh(111)", "note": "Its own record lists doubts.", "PBEsol": 0.27, "r²SCAN+rVV10": 0.28, "RPBE": 0.14}, {"member": "Ru(0001)", "note": "Its own record lists doubts.", "r²SCAN+rVV10": 0.2, "RPBE": 0.05, "PBEsol": 0.19}, {"member": "Ru(0001), with a full layer of H in fcc hollows", "r²SCAN+rVV10": 0.42, "RPBE": 0.33, "PBEsol": 0.42}, {"member": "Ru(0001), with a quarter layer of O in hcp hollows (2×2)", "note": "Its own record lists doubts.", "r²SCAN+rVV10": 0.2, "RPBE": 0.04, "PBEsol": 0.17}, {"member": "Si(100)-(2×1), with one H on each dimer atom", "note": "Its flat form's atoms differ in height by 1.3 Å, so that form isn't a level layer. A reacted structure lies 0.6 eV lower in r²SCAN+rVV10. Its own record lists doubts.", "r²SCAN+rVV10": 0.7, "PBEsol": 0.5, "rev-vdW-DF2": 0.67, "HSE06+D3(BJ)": 0.67}, {"member": "Si(111), with one CH₃ on each top Si atom", "note": "A cluster on top may be only metastable, and bindings can't be compared between metals here. Its own record lists doubts.", "r²SCAN+rVV10": 1.48, "PBEsol": 1.56, "rev-vdW-DF2": 1.4, "HSE06+D3(BJ)": 1.3}, {"member": "Si(111), with one H on each top Si atom", "note": "A reacted structure lies 0.6 eV lower in r²SCAN+rVV10. Its own record lists doubts.", "r²SCAN+rVV10": 1.21, "PBEsol": 0.96, "rev-vdW-DF2": 1.16, "HSE06+D3(BJ)": 1.14}, {"member": "Ta(110)", "r²SCAN+rVV10": 0.01, "RPBE": -0.08, "PBEsol": 0.04}, {"member": "Ti(0001)", "note": "Its own record lists doubts.", "PBEsol": 0.11, "r²SCAN+rVV10": 0.24, "RPBE": 0.06}, {"member": "TiN(111), with a full layer of F in the places of the next N", "note": "Its own record lists doubts.", "r²SCAN+rVV10": 1.52, "RPBE": 1.21, "PBEsol": 1.63}, {"member": "TiN(111), with a full layer of NH in the places of the next N", "note": "Its own record lists doubts.", "r²SCAN+rVV10": 1.19, "RPBE": 0.92, "PBEsol": 1.1}, {"member": "TiN(111), with a full layer of O in the places of the next N", "r²SCAN+rVV10": 0.75, "RPBE": 0.68, "PBEsol": 0.82}, {"member": "W(110)", "r²SCAN+rVV10": 0.13, "RPBE": 0.02, "PBEsol": 0.15}, {"member": "W(110), with half a layer of O in threefold hollows (2×1)", "note": "Its flat form's atoms differ in height by 1.2 Å, so that form isn't a level layer. Its own record lists doubts.", "r²SCAN+rVV10": 0.04, "RPBE": 0.01, "PBEsol": 0.02}, {"member": "a free monolayer of MoS₂, with one top S in 16 missing", "note": "The lone adatom sits in the cell's one vacancy, so a binding against lone adatoms or smaller clusters sets one cluster on one vacancy against parts that each have their own. It's far weaker than the binding of an atom that arrives over the perfect sheet, and a negative value doesn't mean that the atoms repel. Its own record lists doubts.", "r²SCAN+rVV10": -0.5, "PBEsol": -0.47, "rev-vdW-DF2": -0.42, "HSE06+D3(BJ)": -0.74}, {"member": "bare CoSi₂(111), ending in a Si–Co–Si trilayer", "r²SCAN+rVV10": -0.3, "RPBE": -0.31}, {"member": "bare GaAs(110)", "note": "Its flat form's atoms differ in height by 1.0 Å, so that form isn't a level layer. Its own record lists doubts.", "r²SCAN+rVV10": 0.57, "PBEsol": 0.54, "rev-vdW-DF2": 0.53, "HSE06+D3(BJ)": 0.6}, {"member": "bare GaN(10-10)", "note": "Its own record lists doubts.", "r²SCAN+rVV10": 0.71, "PBEsol": 0.79, "rev-vdW-DF2": 0.67, "HSE06+D3(BJ)": 0.71}, {"member": "bare Ge(100), with buckled dimers (p(2×2))", "note": "Its heaped form reaches 1.8 Å deeper than the flat one, into the surface or a hollow of it, and so isn't a mound on top. In PBEsol and rev-vdW-DF2 its lone adatom is another, from a wider search. Its own record lists doubts.", "r²SCAN+rVV10": 0.4, "rev-vdW-DF2": 0.25, "HSE06+D3(BJ)": 0.43}, {"member": "bare InP(110)", "note": "Its own record lists doubts.", "r²SCAN+rVV10": 0.5, "PBEsol": 0.49, "rev-vdW-DF2": 0.48, "HSE06+D3(BJ)": 0.53}, {"member": "bare MgO(100)", "r²SCAN+rVV10": 1.21, "PBEsol": 1.29, "rev-vdW-DF2": 1.16, "HSE06+D3(BJ)": 1.15}, {"member": "bare RuAl(110)", "note": "Its own record lists doubts.", "PBEsol": 0.31, "RPBE": 0.16}, {"member": "bare RuO₂(110)", "note": "Its own record lists doubts.", "PBEsol": 0.79, "r²SCAN+rVV10": 0.86, "RPBE": 0.59}, {"member": "bare Si(100), with buckled dimers (p(2×2))", "note": "In PBEsol its lone adatom is another, from a wider search. Its own record lists doubts.", "r²SCAN+rVV10": 0.21, "PBEsol": 0.25, "rev-vdW-DF2": 0.23, "HSE06+D3(BJ)": 0.24}, {"member": "bare TaC(100)", "r²SCAN+rVV10": 0.69, "RPBE": 0.43, "PBEsol": 0.68}, {"member": "bare TiC(100)", "r²SCAN+rVV10": 0.65, "RPBE": 0.53, "PBEsol": 0.66}, {"member": "bare TiN(100)", "note": "Its own record lists doubts.", "r²SCAN+rVV10": 0.68, "PBEsol": 0.7}, {"member": "bare TiN(111), ending in Ti", "note": "Its own record lists doubts.", "PBEsol": 0.17, "r²SCAN+rVV10": 0.2, "RPBE": 0.02}, {"member": "bare WC(0001), ending in W", "note": "Its own record lists doubts.", "r²SCAN+rVV10": 0.06, "RPBE": -0.01, "PBEsol": 0.14}, {"member": "bare ZrN(100)", "note": "Its own record lists doubts.", "r²SCAN+rVV10": 0.4, "RPBE": 0.16, "PBEsol": 0.46}, {"member": "bare cubic TaN(100), distorted", "note": "Its own record lists doubts.", "PBEsol": 0.54, "r²SCAN+rVV10": 0.51, "RPBE": 0.28}, {"member": "bare monoclinic HfO₂(-111)", "note": "Its flat form's atoms differ in height by 0.9 Å, so that form isn't a level layer.", "r²SCAN+rVV10": 1.12, "PBEsol": 1.25, "rev-vdW-DF2": 1.13, "HSE06+D3(BJ)": 1.1}, {"member": "bare rutile TiO₂(110)", "note": "Its own record lists doubts.", "r²SCAN+rVV10": 1.05, "PBEsol": 1.08, "rev-vdW-DF2": 1.0, "HSE06+D3(BJ)": 1.18}, {"member": "bare wurtzite ZnO(10-10)", "r²SCAN+rVV10": 0.93, "PBEsol": 0.99, "rev-vdW-DF2": 0.85, "HSE06+D3(BJ)": 0.91}, {"member": "bare α-Al₂O₃(0001)", "note": "Its flat form's atoms differ in height by 1.2 Å, so that form isn't a level layer.", "r²SCAN+rVV10": 1.33, "PBEsol": 1.47, "rev-vdW-DF2": 1.31, "HSE06+D3(BJ)": 1.33}, {"member": "bare β-Mo₂N(001)", "note": "Its own record lists doubts.", "PBEsol": 0.04, "r²SCAN+rVV10": 0.11, "RPBE": 0.0}, {"member": "bare β-Si₃N₄(0001)", "note": "Its flat form's atoms differ in height by 0.8 Å, so that form isn't a level layer.", "r²SCAN+rVV10": 0.24, "PBEsol": 0.3, "rev-vdW-DF2": 0.37, "HSE06+D3(BJ)": 0.28}, {"member": "bare θ-TaN(0001), ending in Ta", "note": "Its own record lists doubts.", "PBEsol": 0.09, "r²SCAN+rVV10": 0.06, "RPBE": -0.07}, {"member": "graphene", "note": "Its own record lists doubts.", "r²SCAN+rVV10": 1.48, "PBEsol": 1.59, "rev-vdW-DF2": 1.41}, {"member": "hydroxylated monoclinic HfO₂(-111), with 2.3 terminal OH and 2.3 bridging OH per nm²", "r²SCAN+rVV10": 1.18, "PBEsol": 1.31, "rev-vdW-DF2": 1.16, "HSE06+D3(BJ)": 1.14}, {"member": "hydroxylated α-Al₂O₃(0001), with 15.3 bridging OH per nm²", "note": "Its flat form's atoms differ in height by 1.2 Å, so that form isn't a level layer.", "r²SCAN+rVV10": 1.25, "PBEsol": 1.38, "rev-vdW-DF2": 1.21, "HSE06+D3(BJ)": 1.18}, {"member": "monolayer 1T-HfS₂", "note": "Its own record lists doubts.", "r²SCAN+rVV10": 0.55, "PBEsol": 0.39, "rev-vdW-DF2": 0.5, "HSE06+D3(BJ)": 0.5}, {"member": "monolayer 1T-SnS₂", "note": "Its own record lists doubts.", "r²SCAN+rVV10": 0.35, "PBEsol": 0.22, "rev-vdW-DF2": 0.22, "HSE06+D3(BJ)": 0.36}, {"member": "monolayer MoSe₂", "note": "Its flat form's atoms differ in height by 1.1 Å, so that form isn't a level layer. Its own record lists doubts.", "r²SCAN+rVV10": 1.12, "PBEsol": 1.12, "rev-vdW-DF2": 1.04, "HSE06+D3(BJ)": 1.01}, {"member": "monolayer MoS₂", "note": "Its flat form's atoms differ in height by 1.1 Å, so that form isn't a level layer. Its own record lists doubts.", "r²SCAN+rVV10": 1.11, "PBEsol": 1.12, "rev-vdW-DF2": 1.04, "HSE06+D3(BJ)": 1.02}, {"member": "monolayer WSe₂", "note": "Its flat form's atoms differ in height by 0.9 Å, so that form isn't a level layer. Its own record lists doubts.", "r²SCAN+rVV10": 1.21, "PBEsol": 1.21, "rev-vdW-DF2": 1.12, "HSE06+D3(BJ)": 1.09}, {"member": "monolayer WS₂", "note": "Its flat form's atoms differ in height by 0.9 Å, so that form isn't a level layer. Its own record lists doubts.", "r²SCAN+rVV10": 1.22, "PBEsol": 1.22, "rev-vdW-DF2": 1.13, "HSE06+D3(BJ)": 1.12}, {"member": "monolayer h-BN", "note": "Its own record lists doubts.", "r²SCAN+rVV10": 1.47, "PBEsol": 1.57, "rev-vdW-DF2": 1.4, "HSE06+D3(BJ)": 1.35}, {"member": "α-cristobalite SiO₂(101) with 2.4 OSiMe₃ and 2.4 OH per nm²", "note": "In r²SCAN+rVV10 the lone adatom has sunk into the surface, while 3 of the 6 atoms of the cluster that the energies use lie over 1.5 Å higher. So its bindings against lone adatoms include the cost of bringing those up, and don't say how atoms bind when they meet on top of the surface. Its flat form's atoms differ in height by 1.5 Å, so that form isn't a level layer. Its own record lists doubts.", "r²SCAN+rVV10": 1.37, "PBEsol": 1.52, "rev-vdW-DF2": 1.28, "HSE06+D3(BJ)": 1.15}, {"member": "α-cristobalite SiO₂(101) with 4.9 F per nm²", "note": "Its own record lists doubts.", "r²SCAN+rVV10": 1.47, "PBEsol": 1.62, "rev-vdW-DF2": 1.38, "HSE06+D3(BJ)": 1.27}, {"member": "α-cristobalite SiO₂(101) with 4.9 single silanols per nm²", "note": "Its flat form's atoms differ in height by 0.8 Å, so that form isn't a level layer.", "r²SCAN+rVV10": 1.41, "PBEsol": 1.55, "rev-vdW-DF2": 1.39, "HSE06+D3(BJ)": 1.32}, {"member": "β-Si₃N₄(10-10) with 4.5 NH₂ and 4.5 NH per nm²", "note": "Its own record lists doubts.", "r²SCAN+rVV10": 1.25, "PBEsol": 1.38, "rev-vdW-DF2": 1.23, "HSE06+D3(BJ)": 1.23}, {"member": "θ-TaN(0001), with a full layer of NH in the places of the next N", "note": "In r²SCAN+rVV10 its lone adatom is another, from a wider search. Its own record lists doubts.", "PBEsol": 1.28, "r²SCAN+rVV10": 1.23, "RPBE": 1.07}]}, {"quantity": "energy per atom over the bulk metal, in eV", "methods_and_checks": ["Slab DFT in our DFT code, on the lowest flat and heaped clusters that a search with learned potentials and DFT found. Each semilocal method relaxed those, and any hybrid's or VASP's values are single points. A positive binding is a gain. One that breaks or much stretches a bond of the slab counts as reacted, and is used only where no other was found, or where most clusters react. A cluster is heaped if an atom sits on top of others, or stands over 1.2 Å above one and clearly further from the slab, so an upright one counts. Any other is called flat, and can be tilted, puckered or even three-dimensional. Either may be a saddle. This method missed our own marks against measurements. In r²SCAN+rVV10, dimers' binding on metals had a median error of 47% (0.09 eV; always guessing the measured median gives 34%), too strong in 6 of 14, with the right sign in 10 of 11 changes over 0.1 eV. Lone atoms' binding, nearly all on metals, had a median error of 26% (0.53 eV; always guessing the measured median gives 15%), too strong in 21 of 26, with the right sign in 48 of 62 changes over 0.1 eV. Whether the flat cluster of six is the lower gave the observed wetting in 50 of 59 pairs, and wrongly said 'wets' in 9 and 'does not wet' in 0, while guessing that metals alone are wetted gets 50. No nitride, silica or passivated face was among these. The search can miss a form's lowest cluster, and the slab, its mesh or a sheet's cell can be too small. A search of twice the effort from another seed, on 25 random pairs whose surface mostly stays intact, ended over 0.1 eV lower for 8 of 129 structures and as much higher for 1 (by at most 1.2 eV, or 11% of that one's binding against free atoms). It found 6 forms that the first hadn't, and missed 3. With a denser mesh (and a metal one layer thicker) or a wider sheet, the binding per atom of 12 clusters of four against free atoms moved by at most 0.09 eV (2%). Heaped less flat moved by at most 0.11 eV (10% of its mean size), but for one case whose new search missed the lowest heap, by 2.0 eV."], "members": [{"member": "4H-SiC(0001), with one H on each top Si atom", "note": "Its own record lists doubts.", "r²SCAN+rVV10": 1.42, "PBEsol": 1.33, "rev-vdW-DF2": 1.19}, {"member": "Ag(111)", "r²SCAN+rVV10": 0.45, "RPBE": 0.3, "PBEsol": 0.44}, {"member": "Al(111)", "note": "Its own record lists doubts.", "r²SCAN+rVV10": 0.37, "RPBE": 0.04, "PBEsol": 0.21}, {"member": "Cu(100)", "note": "Its own record lists doubts.", "r²SCAN+rVV10": 0.11, "RPBE": -0.01, "PBEsol": 0.09}, {"member": "Cu(111)", "note": "Its own record lists doubts.", "r²SCAN+rVV10": 0.23, "RPBE": 0.1, "PBEsol": 0.23}, {"member": "Ir(111)", "r²SCAN+rVV10": 0.03, "RPBE": -0.07, "PBEsol": 0.04}, {"member": "Mo(110)", "r²SCAN+rVV10": -0.09, "RPBE": -0.3, "PBEsol": -0.16}, {"member": "Mo(110), with half a layer of O in threefold hollows (2×1)", "note": "Its flat form's atoms differ in height by 1.1 Å, so that form isn't a level layer. Its own record lists doubts.", "r²SCAN+rVV10": 0.69, "RPBE": 0.46, "PBEsol": 0.68}, {"member": "Pt(111)", "note": "Its own record lists doubts.", "r²SCAN+rVV10": -0.05, "RPBE": -0.13, "PBEsol": 0.0}, {"member": "Rh(111)", "note": "Its own record lists doubts.", "PBEsol": 0.02, "r²SCAN+rVV10": 0.03, "RPBE": -0.09}, {"member": "Ru(0001)", "note": "Its own record lists doubts.", "r²SCAN+rVV10": -0.04, "RPBE": -0.18, "PBEsol": -0.06}, {"member": "Ru(0001), with a full layer of H in fcc hollows", "r²SCAN+rVV10": 0.76, "RPBE": 0.57, "PBEsol": 0.7}, {"member": "Ru(0001), with a quarter layer of O in hcp hollows (2×2)", "note": "Its own record lists doubts.", "r²SCAN+rVV10": 0.4, "RPBE": 0.29, "PBEsol": 0.4}, {"member": "Si(100)-(2×1), with one H on each dimer atom", "note": "Its flat form's atoms differ in height by 1.3 Å, so that form isn't a level layer. A reacted structure lies 0.6 eV lower in r²SCAN+rVV10. Its own record lists doubts.", "r²SCAN+rVV10": 1.28, "PBEsol": 1.08, "rev-vdW-DF2": 1.1}, {"member": "Si(111), with one CH₃ on each top Si atom", "note": "A cluster on top may be only metastable, and bindings can't be compared between metals here. Its own record lists doubts.", "r²SCAN+rVV10": 1.44, "PBEsol": 1.39, "rev-vdW-DF2": 1.21}, {"member": "Si(111), with one H on each top Si atom", "note": "A reacted structure lies 0.6 eV lower in r²SCAN+rVV10. Its own record lists doubts.", "r²SCAN+rVV10": 1.33, "PBEsol": 1.2, "rev-vdW-DF2": 1.14}, {"member": "Ta(110)", "r²SCAN+rVV10": -0.3, "RPBE": -0.5, "PBEsol": -0.3}, {"member": "Ti(0001)", "note": "Its own record lists doubts.", "PBEsol": -0.31, "r²SCAN+rVV10": -0.09, "RPBE": -0.45}, {"member": "TiN(111), with a full layer of F in the places of the next N", "note": "Its own record lists doubts.", "r²SCAN+rVV10": 1.43, "RPBE": 0.79, "PBEsol": 1.42}, {"member": "TiN(111), with a full layer of NH in the places of the next N", "note": "Its own record lists doubts.", "r²SCAN+rVV10": 1.31, "RPBE": 0.76, "PBEsol": 1.28}, {"member": "TiN(111), with a full layer of O in the places of the next N", "r²SCAN+rVV10": 1.14, "RPBE": 0.8, "PBEsol": 1.16}, {"member": "W(110)", "r²SCAN+rVV10": -0.13, "RPBE": -0.32, "PBEsol": -0.18}, {"member": "W(110), with half a layer of O in threefold hollows (2×1)", "note": "Its flat form's atoms differ in height by 1.2 Å, so that form isn't a level layer. Its own record lists doubts.", "r²SCAN+rVV10": 0.62, "RPBE": 0.39, "PBEsol": 0.61}, {"member": "a free monolayer of MoS₂, with one top S in 16 missing", "note": "Its own record lists doubts.", "r²SCAN+rVV10": 1.01, "PBEsol": 0.99, "rev-vdW-DF2": 0.91}, {"member": "bare CoSi₂(111), ending in a Si–Co–Si trilayer", "r²SCAN+rVV10": 0.03, "RPBE": -0.05}, {"member": "bare GaAs(110)", "note": "Its flat form's atoms differ in height by 1.0 Å, so that form isn't a level layer. Its own record lists doubts.", "r²SCAN+rVV10": 0.73, "PBEsol": 0.66, "rev-vdW-DF2": 0.62}, {"member": "bare GaN(10-10)", "note": "Its own record lists doubts.", "r²SCAN+rVV10": 0.76, "PBEsol": 0.75, "rev-vdW-DF2": 0.64}, {"member": "bare Ge(100), with buckled dimers (p(2×2))", "note": "Its heaped form reaches 1.8 Å deeper than the flat one, into the surface or a hollow of it, and so isn't a mound on top. In PBEsol and rev-vdW-DF2 its lone adatom is another, from a wider search. Its own record lists doubts.", "r²SCAN+rVV10": 0.45, "PBEsol": 0.41, "rev-vdW-DF2": 0.39}, {"member": "bare InP(110)", "note": "Its own record lists doubts.", "r²SCAN+rVV10": 0.72, "PBEsol": 0.64, "rev-vdW-DF2": 0.59}, {"member": "bare MgO(100)", "r²SCAN+rVV10": 1.21, "PBEsol": 1.17, "rev-vdW-DF2": 1.04}, {"member": "bare RuAl(110)", "note": "Its own record lists doubts.", "PBEsol": -0.01, "r²SCAN+rVV10": 0.05, "RPBE": -0.14}, {"member": "bare RuO₂(110)", "note": "Its own record lists doubts.", "PBEsol": 0.66, "r²SCAN+rVV10": 0.6, "RPBE": 0.42}, {"member": "bare Si(100), with buckled dimers (p(2×2))", "note": "In PBEsol its lone adatom is another, from a wider search. Its own record lists doubts.", "r²SCAN+rVV10": 0.18, "PBEsol": 0.17, "rev-vdW-DF2": 0.14}, {"member": "bare TaC(100)", "r²SCAN+rVV10": 0.66, "RPBE": 0.42, "PBEsol": 0.59}, {"member": "bare TiC(100)", "r²SCAN+rVV10": 0.7, "RPBE": 0.47, "PBEsol": 0.62}, {"member": "bare TiN(100)", "note": "Its own record lists doubts.", "r²SCAN+rVV10": 0.92, "PBEsol": 0.92}, {"member": "bare TiN(111), ending in Ti", "note": "Its own record lists doubts.", "PBEsol": -0.35, "r²SCAN+rVV10": -0.25, "RPBE": -0.5}, {"member": "bare WC(0001), ending in W", "note": "Its own record lists doubts.", "r²SCAN+rVV10": 0.0, "RPBE": -0.15, "PBEsol": -0.08}, {"member": "bare ZrN(100)", "note": "Its own record lists doubts.", "r²SCAN+rVV10": 0.65, "RPBE": 0.38, "PBEsol": 0.69}, {"member": "bare cubic TaN(100), distorted", "note": "Its own record lists doubts.", "PBEsol": 0.61, "r²SCAN+rVV10": 0.64, "RPBE": 0.42}, {"member": "bare monoclinic HfO₂(-111)", "note": "Its flat form's atoms differ in height by 0.9 Å, so that form isn't a level layer.", "r²SCAN+rVV10": 1.07, "PBEsol": 1.08, "rev-vdW-DF2": 0.95}, {"member": "bare rutile TiO₂(110)", "note": "Its own record lists doubts.", "r²SCAN+rVV10": 1.05, "PBEsol": 1.07, "rev-vdW-DF2": 0.94}, {"member": "bare wurtzite ZnO(10-10)", "r²SCAN+rVV10": 0.88, "PBEsol": 0.91, "rev-vdW-DF2": 0.77}, {"member": "bare α-Al₂O₃(0001)", "note": "Its flat form's atoms differ in height by 1.2 Å, so that form isn't a level layer.", "r²SCAN+rVV10": 0.95, "PBEsol": 0.94, "rev-vdW-DF2": 0.8}, {"member": "bare β-Mo₂N(001)", "note": "Its own record lists doubts.", "PBEsol": 0.15, "r²SCAN+rVV10": 0.23, "RPBE": 0.06}, {"member": "bare β-Si₃N₄(0001)", "note": "Its flat form's atoms differ in height by 0.8 Å, so that form isn't a level layer.", "r²SCAN+rVV10": 0.43, "PBEsol": 0.36, "rev-vdW-DF2": 0.33}, {"member": "bare θ-TaN(0001), ending in Ta", "note": "Its own record lists doubts.", "PBEsol": -0.4, "r²SCAN+rVV10": -0.36, "RPBE": -0.5}, {"member": "graphene", "note": "Its own record lists doubts.", "r²SCAN+rVV10": 1.42, "PBEsol": 1.4, "rev-vdW-DF2": 1.18}, {"member": "hydroxylated monoclinic HfO₂(-111), with 2.3 terminal OH and 2.3 bridging OH per nm²", "r²SCAN+rVV10": 1.12, "PBEsol": 1.13, "rev-vdW-DF2": 0.99}, {"member": "hydroxylated α-Al₂O₃(0001), with 15.3 bridging OH per nm²", "note": "Its flat form's atoms differ in height by 1.2 Å, so that form isn't a level layer.", "r²SCAN+rVV10": 1.29, "PBEsol": 1.26, "rev-vdW-DF2": 1.08}, {"member": "monolayer 1T-HfS₂", "note": "Its own record lists doubts.", "r²SCAN+rVV10": 1.14, "PBEsol": 1.01, "rev-vdW-DF2": 0.96}, {"member": "monolayer 1T-SnS₂", "note": "Its own record lists doubts.", "r²SCAN+rVV10": 1.06, "PBEsol": 0.93, "rev-vdW-DF2": 0.84}, {"member": "monolayer MoSe₂", "note": "Its flat form's atoms differ in height by 1.1 Å, so that form isn't a level layer. Its own record lists doubts.", "r²SCAN+rVV10": 1.2, "PBEsol": 1.15, "rev-vdW-DF2": 1.03}, {"member": "monolayer MoS₂", "note": "Its flat form's atoms differ in height by 1.1 Å, so that form isn't a level layer. Its own record lists doubts.", "r²SCAN+rVV10": 1.19, "PBEsol": 1.14, "rev-vdW-DF2": 1.02}, {"member": "monolayer WSe₂", "note": "Its flat form's atoms differ in height by 0.9 Å, so that form isn't a level layer. Its own record lists doubts.", "r²SCAN+rVV10": 1.25, "PBEsol": 1.19, "rev-vdW-DF2": 1.06}, {"member": "monolayer WS₂", "note": "Its flat form's atoms differ in height by 0.9 Å, so that form isn't a level layer. Its own record lists doubts.", "r²SCAN+rVV10": 1.25, "PBEsol": 1.2, "rev-vdW-DF2": 1.06}, {"member": "monolayer h-BN", "note": "Its own record lists doubts.", "r²SCAN+rVV10": 1.41, "PBEsol": 1.39, "rev-vdW-DF2": 1.18}, {"member": "α-cristobalite SiO₂(101) with 2.4 OSiMe₃ and 2.4 OH per nm²", "note": "Its flat form's atoms differ in height by 1.5 Å, so that form isn't a level layer. Its own record lists doubts.", "r²SCAN+rVV10": 1.35, "PBEsol": 1.35, "rev-vdW-DF2": 1.17}, {"member": "α-cristobalite SiO₂(101) with 4.9 F per nm²", "note": "Its own record lists doubts.", "r²SCAN+rVV10": 1.46, "PBEsol": 1.42, "rev-vdW-DF2": 1.23}, {"member": "α-cristobalite SiO₂(101) with 4.9 single silanols per nm²", "note": "Its flat form's atoms differ in height by 0.8 Å, so that form isn't a level layer.", "r²SCAN+rVV10": 1.35, "PBEsol": 1.31, "rev-vdW-DF2": 1.15}, {"member": "β-Si₃N₄(10-10) with 4.5 NH₂ and 4.5 NH per nm²", "note": "Its own record lists doubts.", "r²SCAN+rVV10": 1.2, "PBEsol": 1.17, "rev-vdW-DF2": 1.0}, {"member": "θ-TaN(0001), with a full layer of NH in the places of the next N", "note": "In r²SCAN+rVV10 its lone adatom is another, from a wider search. Its own record lists doubts.", "PBEsol": 1.3, "r²SCAN+rVV10": 1.31, "RPBE": 0.77}], "agreement": {"margin": 0.04, "PBEsol against r²SCAN+rVV10": {"on_each_member's_sign": {"agree": 55, "disagree": 0, "too_close_to_tell": 6}, "on_each_pair's_order": {"agree": 1670, "disagree": 14, "too_close_to_tell": 146}, "mean_difference": -0.0402, "mean_absolute_difference_as_percent_of_the_mean_size": 6.2, "mean_absolute_difference_in_changes_between_members_as_percent_of_their_mean_size": 9.3}, "RPBE against r²SCAN+rVV10": {"on_each_member's_sign": {"agree": 23, "disagree": 1, "too_close_to_tell": 7}, "on_each_pair's_order": {"agree": 413, "disagree": 1, "too_close_to_tell": 51}, "mean_difference": -0.228, "mean_absolute_difference_as_percent_of_the_mean_size": 51.5, "mean_absolute_difference_in_changes_between_members_as_percent_of_their_mean_size": 24.9}, "rev-vdW-DF2 against r²SCAN+rVV10": {"on_each_member's_sign": {"agree": 30, "disagree": 0}, "on_each_pair's_order": {"agree": 373, "disagree": 1, "too_close_to_tell": 61}, "mean_difference": -0.163, "mean_absolute_difference_as_percent_of_the_mean_size": 15.0, "mean_absolute_difference_in_changes_between_members_as_percent_of_their_mean_size": 17.4}}}]}